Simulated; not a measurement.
{"title": "Diffusion of He through AuAl₂, as an interstitial", "series": ["He in intermetallic compounds, between the sites", "Light impurities in AuAl₂, between the sites"], "method": "Plane-wave PAW DFT in VASP 6.6.1, in a neutral periodic cell of the ideal crystal, of fixed size, with no spin–orbit coupling. The supercells have no spin, though PBEsol tested the guest's main structures for a moment. The learned potentials PET-MAD-S 1.6 and PET-OMAD-S 1.0 proposed structures and shaped the optimiser's steps, and give none of the values. r²SCAN relaxed them with quicker settings: a coarse 2×2×2 k-mesh, a smearing of 0.2 eV, a cutoff of 400 eV, and softer PAW datasets, some with fewer semicore shells. Those also gave the guest's force constants, by central differences with the host held still. Its final energies are single points at 500 eV, with the recommended or harder datasets, on a 5×5×5 mesh in the coarse mesh's density (Harris's energy), extrapolated from a smearing of 0.1 eV to none. For those each structure was given any symmetry that it had within 0.1 Å, and stretched to those datasets' lattice, which was relaxed at 800 eV. r²SCAN+rVV10, PBEsol and RPBE gave single points at those structures on the coarse mesh, stretched to each one's own lattice (for r²SCAN+rVV10 only to first order, by the pressure), and take r²SCAN's correction for the mesh and its force constants. Each relaxed its own gases and elements.", "search": "Between them the potentials found 8 forms and tried 60 paths. r²SCAN's runs on those that could matter numbered 6 for single points, 1 for relaxations and 1 for searches for saddles. Each new saddle that converged was followed down to its ends. Twenty random cases were searched again, harder and from another seed but with the same potentials. They gave no path that was over 0.02 eV (1%) lower. The guest may push out a host atom that stays near, but the crystal has no other defect. In a real film, grain boundaries are often much faster than the lattice.", "definitions": "A migration barrier is the highest saddle of the lowest path found on which the guest can travel without end in those directions, over its lowest form. Directions are on the conventional cell's three axes. The diffusivity is a lone interstitial's, from harmonic transition-state theory for each hop found, summed over the crystal's network of them. It counts only the guest's own vibrations, and leaves out the host's, tunnelling, recrossing, expansion, melting and changes of phase. The theory fails where a barrier is under a few kT, and an error of 0.1 eV is 0.75 decades at 400 °C. The activation energy and D₀ are those of the tangent to ln D against 1/kT. The permeability is the interstitials' steady flux times a film's thickness, with 1 bar of each named gas on one side and no guest on the other. It assumes a dilute solution, surfaces in equilibrium with the gases, and that no compound of the guest forms, so under a reactive gas it's only a coefficient, to be scaled down to the guest's real activity. A relaxation volume is the defect's swelling of the crystal at a fixed shape: the rise in the cell's pressure times its volume, over the bulk modulus for an even scaling of the perfect crystal. A free crystal's can differ much where the crystal is anisotropic or its atoms shift under pressure, and a small one even in sign. The strain energy is roughly what the even swelling would release, and hasn't been taken off.", "known_errors": "We found no sound measurement for this sort of guest and host, so these values are unchecked. In tests, a still finer mesh moved barriers by up to 0.04 eV (3%) in eight cases, harder datasets at 600 eV by up to 0.01 eV (1%) in six, and a self-consistent density by as much in five. The fine mesh's own correction can be 0.2 eV (about 10%), so the path that the coarse one chose may not be quite the lowest. The cell's size wasn't tested. Relaxation volumes come from the coarse mesh, and were up to 12% off for five interstitials, and probably about 20% for copper's vacancy, though one doubtful test gave 50%. A hop that seemed to lie well under the highest had only one single point, which can miss its top.", "host": {"name": "AuAl₂", "structure": "fluorite", "space_group": "Fm-3m (225)", "r²SCAN lattice constants, Å": [6.005, 6.005, 6.005], "r²SCAN bulk modulus, under a uniform stretch with no relaxation, GPa": 119, "supercell": "96 sites, about 12 Å or more from their images", "formation energy, eV per atom": {"r²SCAN": -0.49, "r²SCAN+rVV10": -0.47, "PBEsol": -0.46, "RPBE": -0.42}, "r²SCAN mean Bader charges, e": {"Au": -3.61, "Al": 1.81}}, "values": {"migration barrier in all three dimensions, eV": {"static": {"r²SCAN": 2.32, "r²SCAN+rVV10": 2.38, "PBEsol": 2.36, "RPBE": 2.18}, "with zero-point energies": {"r²SCAN": 2.3, "r²SCAN+rVV10": 2.35, "PBEsol": 2.33, "RPBE": 2.15}}, "agreement": "r²SCAN, r²SCAN+rVV10, PBEsol and RPBE put the lowest static barrier from 2.18 to 2.38 eV, a spread of 9% of r²SCAN's value.", "diffusivity": {"log₁₀ D, with D in m²/s": {"100 °C": {"r²SCAN": -36.6, "r²SCAN+rVV10": -37.3, "PBEsol": -37.0, "RPBE": -34.6}, "400 °C": {"r²SCAN": -22.6, "r²SCAN+rVV10": -23.0, "PBEsol": -22.9, "RPBE": -21.5}, "800 °C": {"r²SCAN": -16.1, "r²SCAN+rVV10": -16.4, "PBEsol": -16.3, "RPBE": -15.4}}, "activation energy at 400 °C, eV": {"r²SCAN": 2.32, "r²SCAN+rVV10": 2.38, "PBEsol": 2.36, "RPBE": 2.18}, "log₁₀ D₀ at 400 °C, with D₀ in m²/s": {"r²SCAN": -5.2, "r²SCAN+rVV10": -5.2, "PBEsol": -5.2, "RPBE": -5.2}}, "log₁₀ of the permeability, in atoms m⁻¹ s⁻¹": {"under He": {"100 °C": {"r²SCAN": -29.7, "r²SCAN+rVV10": -29.9, "PBEsol": -28.2, "RPBE": -28.4}, "400 °C": {"r²SCAN": -8.9, "r²SCAN+rVV10": -9.1, "PBEsol": -8.1, "RPBE": -8.3}, "800 °C": {"r²SCAN": 0.7, "r²SCAN+rVV10": 0.6, "PBEsol": 1.2, "RPBE": 1.1}}}}, "the lowest form, in r²SCAN": {"form": "The guest lies 2.6 Å from the nearest site, which is one of Al.", "guest's nearest atoms' distances, Å": {"Al": [2.63, 2.63, 2.63, 2.63, 2.63, 2.63, 2.63, 2.63], "Au": [3.0, 3.0, 3.0, 3.0, 3.0, 3.0]}, "guest's Bader charge, e": -0.11, "guest's Bader volume, Å³": 5.6, "quanta of the guest's vibrations, meV": [60, 60, 60], "relaxation volume, Å³": 3.3, "strain energy of the fixed cell, eV": 0.0, "atoms around the guest (x y z from it, Å)": "Al 1.52 1.52 1.52; Al 1.52 -1.52 1.52; Al -1.52 1.52 1.52; Al -1.52 -1.52 1.52; Al 1.52 1.52 -1.52; Al 1.52 -1.52 -1.52; Al -1.52 1.52 -1.52; Al -1.52 -1.52 -1.52; Au 0.00 0.00 -3.00; Au 0.00 0.00 3.00; Au -3.00 0.00 0.00; Au 3.00 0.00 0.00; Au 0.00 -3.00 0.00; Au 0.00 3.00 0.00"}, "the highest saddle for travel in all three dimensions, in r²SCAN": {"on a hop in which": "the guest moves 2.48 Å and an atom of Al moves 1.2 Å", "form": "The guest lies 0.89 Å from the nearest site, which is one of Al. Site with no atom of its own within 0.7 Å: Al (0.9 Å from the guest). An atom of Al (1.8 Å from the guest) lies off the sites, or shares one.", "guest's nearest atoms' distances, Å": {"Al": [1.84], "Au": [2.3]}, "guest's Bader charge, e": -0.12, "guest's Bader volume, Å³": 5.8, "quanta of the guest's vibrations across the path, meV": [53, 77], "relaxation volume, Å³": 11.4, "strain energy of the fixed cell, eV": 0.03, "atoms around the guest (x y z from it, Å)": "Al -1.25 -0.52 1.25; Au 1.01 1.79 -1.01; Al 2.48 0.13 0.65; Al -0.65 0.13 -2.48; Au 0.91 -1.44 2.19; Au -2.19 -1.44 -0.91; Al -0.60 -3.02 0.60; Al -0.60 3.11 0.60; Al 2.39 0.10 -2.39; Au -2.12 1.62 2.12"}, "path": {"about": "These hops can be repeated without end, with any steps between forms that differ by under 0.35 Å, which are taken to have no barrier and aren't listed. Energies here are r²SCAN's with the quicker settings, which can be 0.1 eV or more off, over form A, which is the lowest. A form with no energy wasn't fully relaxed in DFT, and its shape may be a learned potential's.", "forms": {"A": {"energy, eV": 0.0, "form": "The guest lies 2.6 Å from the nearest site, which is one of Al.", "guest's nearest atoms' distances, Å": {"Al": [2.63, 2.63, 2.63, 2.63, 2.63, 2.63, 2.63, 2.63], "Au": [3.0, 3.0, 3.0, 3.0, 3.0, 3.0]}}, "B": {"energy, eV": null, "form": "The guest is on a site of Al, 0.56 Å from its centre. An atom of Al (1.8 Å from the guest) lies off the sites, or shares one.", "guest's nearest atoms' distances, Å": {"Al": [1.78], "Au": [2.29]}}}, "hops": [{"from": "A", "to": "B", "in which": "the guest moves 2.48 Å and an atom of Al moves 1.2 Å", "top, eV": 2.25}, {"from": "B", "to": "A", "in which": "the guest moves 2.48 Å and an atom of Al moves 1.2 Å", "top, eV": 2.25}]}, "run_times": ["a perfect crystal, relaxed in r²SCAN in VASP, 4 runs (1 to 3 atoms): 50 to 234 s each on 32 vCPUs (AMD EPYC, Intel Xeon).", "a perfect crystal, relaxed in PBEsol in VASP, 3 runs (1 to 3 atoms): 27 to 57 s each on 32 vCPUs (AMD EPYC).", "a perfect crystal, relaxed in RPBE in VASP, 3 runs (1 to 3 atoms): 27 to 71 s each on 32 vCPUs (AMD EPYC).", "a perfect crystal, relaxed in r²SCAN+rVV10 in VASP, 3 runs (1 to 3 atoms): 52 to 129 s each on 32 vCPUs (AMD EPYC).", "a reference gas, relaxed in r²SCAN in VASP, with its vibrations (1 atoms): 48 s on 16 vCPUs (AMD EPYC).", "a reference gas, relaxed in PBEsol in VASP, with its vibrations (1 atoms): 33 s on 16 vCPUs (AMD EPYC).", "a reference gas, relaxed in RPBE in VASP, with its vibrations (1 atoms): 43 s on 16 vCPUs (AMD EPYC).", "a reference gas, relaxed in r²SCAN+rVV10 in VASP, with its vibrations (1 atoms): 65 s on 16 vCPUs (AMD EPYC).", "single points in r²SCAN and r²SCAN+rVV10 in VASP, with Bader charges by critic2, and r²SCAN's levels on the fine mesh, 3 runs (96 to 97 atoms): 1,190 to 2,755 s each on 32 vCPUs (AMD EPYC).", "a PBEsol single point in VASP, on the coarse mesh, 3 runs (96 to 97 atoms): 251 to 264 s each on 16 vCPUs (AMD EPYC, Intel Xeon).", "a RPBE single point in VASP, on the coarse mesh, 3 runs (96 to 97 atoms): 338 to 542 s each on 16 vCPUs (AMD EPYC).", "a search for forms and paths with the learned potential PET-MAD-S 1.6, which only proposes structures (97 atoms): 439 s on 8 vCPUs (AMD EPYC).", "a search for forms and paths with the learned potential PET-OMAD-S 1.0, which only proposes structures (97 atoms): 421 s on 8 vCPUs (AMD EPYC).", "the choice of the next runs, with any further paths from the learned potential PET-MAD-S 1.6, 4 runs: 2 to 26 s each on 4 vCPUs (AMD EPYC).", "a r²SCAN single point in VASP, to screen a proposed structure, 6 runs (97 atoms): 249 to 440 s each on 16 vCPUs (AMD EPYC, Intel Xeon).", "a r²SCAN relaxation in VASP, with the guest's force constants (97 atoms): 1,121 s on 32 vCPUs (Intel Xeon).", "a r²SCAN search for a saddle in VASP, with the guest's force constants and a descent to its ends (97 atoms): 5,147 s on 32 vCPUs (AMD EPYC).", "PBEsol single points in VASP, with and without spin, 2 runs (97 atoms): 623 to 710 s each on 16 vCPUs (AMD EPYC, Intel Xeon)."]}